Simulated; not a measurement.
{"material": "Fm-3m CaTe(100) on Fm-3m CaF₂(111)", "family": "junctions of semiconductors and insulators", "design": {"substrate": "CaF2", "film": "CaTe", "fit": 1}, "method": "One abrupt interface between two stoichiometric slabs in vacuum, at 0 K, with the film strained to the substrate. Indices are on the axes of each space group's standard setting. Each crystal was relaxed beforehand in r²SCAN+rVV10 in VASP. The learned potential PET-MAD ranked its faces and endings, and with D3 chose the arrangement, and but for magnetic metals and some other magnets set the film's thinning and inner displacements and each slab's far face, which DFT holds as they are. r²SCAN+rVV10 in our DFT code (PAW, 480 eV, dipole correction) relaxed up to 6 Å on each side of the interface, and the same atoms of each slab alone, for up to three pairs of endings. The values are those of the pair with the highest work of separation less the cost of its two cuts, which is the potential's less what the bare slabs gain in DFT. Band edges are those of the unstrained bulk crystals in HSE06, plus any spin–orbit shift from r²SCAN in VASP, lined up by the atoms' potentials in each slab's middle, and followed to the interface along any field there.", "check_against_measurements": {"summary": "The valence offsets were compared with published measurements on 103 pairs, whatever face was measured, and the conduction offsets on 40, many of them derived from measured gaps. They were 0.91 and 0.93 eV off (root mean square). Half of the valence offsets were within 0.38 eV, but 19 missed by over 1 eV, and the worst by 3.9 eV. Sorted afterwards, those with a face that is said to be made neutral by a partly filled plane, or with a warning of a field, did no better than predicting no change, and those with a gap of over 6 eV were about 1.2 eV off. The work and the dipole are unchecked. About a fifth of the library was added after this comparison: most of its magnets, ordered alloys and semimetals, every crystal of over 24 atoms, and those with Pr, Nd or a noble gas.", "properties": {"valence offset": {"bar": "missed, with a mean error in a change of 0.92 eV, against a bar of 0.35 and 1.76 for predicting no change", "least_change_taken_as_resolved": "0.95 eV"}, "conduction offset": {"bar": "missed, with a mean error in a change of 0.70 eV, against a bar of 0.35 and 1.42 for predicting no change", "least_change_taken_as_resolved": "0.95 eV"}}}, "known_limit": "Our DFT code often warns that a k-mesh, which is shifted off Γ, lacks the crystal's symmetry. For 107 bulk crystals with that warning, the HSE06 gaps were within 0.1 eV of VASP's. Its effect on the slabs is untested.", "warnings": ["Nothing tests how far the two crystals would react in time, or whether this interface could be grown. Other faces, endings or oxygen contents can give very different values."], "substrate": {"formula": "CaF2", "space_group": "Fm-3m", "lattice_lengths_A": [5.427, 5.427, 5.427], "face": "(111)", "cells_in_the_ending": 1, "outer_planes_before_relaxing": "F, Ca at 0.8 Å, F at 1.6 Å", "on_the_relaxed_bare_face": "each element's outermost atom lies at a depth of 0.0 Å for F and 0.8 Å for Ca", "hse06_gap_eV": 9.49, "r2scan_rvv10_gap_without_spin_orbit_coupling_eV": 7.94, "spin_orbit_coupling_included": false, "bare_ionisation_energy_eV": 9.66, "bare_electron_affinity_eV": 0.16}, "film": {"formula": "CaTe", "space_group": "Fm-3m", "lattice_lengths_A": [6.36, 6.36, 6.36], "face": "(100)", "cells_in_the_ending": 1, "outer_planes_before_relaxing": "CaTe, CaTe at 3.2 Å", "on_the_relaxed_bare_face": "each element's outermost atom lies at a depth of 0.0 Å for Te and 0.2 Å for Ca", "note": "The lattice lengths are the unstrained crystal's, and the bare levels the strained film's.", "hse06_gap_eV": 2.02, "r2scan_rvv10_gap_without_spin_orbit_coupling_eV": 1.9, "spin_orbit_coupling_included": true, "bare_ionisation_energy_eV": 4.71, "bare_electron_affinity_eV": 2.69}, "fit": "3 cells of CaTe(100) on 5 of CaF₂(111), with [001] along [1-21], in 63.8 Å² and 126 atoms; the film is strained by +4.5% and +0.6% in the plane and −0.7% along its normal", "values": {"valence_offset_eV": 5.76, "conduction_offset_eV": -1.71, "work_of_separation_J_per_m2": 0.5, "shortest_distance_across_A": 2.29, "interface_dipole_eV": 0.81, "alignment": "straddling (type I), with the lower conduction edge in CaTe and the higher valence edge in CaTe"}, "standard_errors": {}, "definitions": {"valence_offset_eV": "The film's valence edge less the substrate's.", "conduction_offset_eV": "The film's conduction edge less the substrate's.", "work_of_separation_J_per_m2": "The energy to part the interface into two relaxed slabs, with the film still strained.", "shortest_distance_across_A": "The shortest distance between an atom of the substrate and one of the film.", "interface_dipole_eV": "How far joining raises the film's levels against the substrate's, from where a common vacuum level puts them."}, "search": ["the learned potential PET-MAD, with D3's dispersion, relaxed 32 placings, and has a work of separation of 0.70 J/m² for this one", "CaF₂ ends, before relaxing and in one cell of its face, in F, Ca at 0.8 Å, F at 1.6 Å", "CaTe ends, before relaxing and in one cell of its face, in CaTe, CaTe at 3.2 Å"], "other_endings": [], "bonding": "shortest distance across 2.29 Å (Ca–F, the film's atom first); contacts within 1.17 times their covalent radii and 0.7 Å of both atoms' shortest: Ca–F 4.7 per nm² at 2.29–2.32 Å, Te–Ca 4.7 per nm² at 3.31–3.60 Å", "structure": {"cell_A": [[0.0, 6.647, 0.0], [-9.593, -3.323, 0.0], [0.0, 0.0, 50.4]], "symbols": "F Ca F F Ca F F Ca F F Ca F F Ca F F Ca F F Ca F F Ca F F Ca F F Ca F F Ca F F Ca F F Ca F F Ca F F Ca F F Ca F F Ca F F Ca F F Ca F F Ca F F Ca F F Ca F F Ca F F Ca F F Ca F F Ca F F Ca F F Ca F F Ca F F Ca F Ca Te Ca Te Ca Te Ca Te Ca Te Ca Te Ca Te Ca Te Ca Te Ca Te Ca Te Ca Te Ca Te Ca Te Ca Te Ca Te Ca Te Ca Te", "substrate_atoms": 90, "positions_from_the_learned_potential_A": [[-7.67, 0.0, 7.32], [-5.75, 1.11, 8.13], [-7.67, 2.22, 8.92], [-5.76, 1.11, 10.47], [-7.68, 2.21, 11.25], [-7.67, -0.0, 12.04], [-7.67, 2.22, 13.61], [-7.67, 0.0, 14.39], [-5.76, 1.11, 15.18], [-7.67, 0.0, 16.74], [-5.76, 1.11, 17.53], [-7.67, 2.22, 18.31], [-5.73, 1.13, 19.92], [-7.66, 2.2, 20.6], [-7.65, -0.06, 21.38], [-7.56, 2.18, 22.88], [-7.73, -0.05, 23.61], [-6.38, 1.17, 25.03], [-3.83, 0.0, 7.32], [-1.92, 1.11, 8.13], [-3.83, 2.22, 8.92], [-1.92, 1.11, 10.47], [-3.84, 2.21, 11.25], [-3.84, -0.0, 12.04], [-3.84, 2.22, 13.61], [-3.84, 0.0, 14.39], [-1.92, 1.11, 15.18], [-3.84, 0.0, 16.74], [-1.92, 1.11, 17.53], [-3.84, 2.22, 18.31], [-1.95, 1.13, 19.92], [-3.84, 2.23, 20.67], [-3.84, 0.06, 21.58], [-3.84, 2.16, 23.43], [-3.83, -0.02, 24.0], [-1.31, 1.17, 25.02], [-5.75, 3.33, 7.32], [-3.84, 4.43, 8.13], [-5.75, -1.11, 8.92], [-3.84, 4.43, 10.47], [-5.76, -1.11, 11.25], [-5.76, 3.32, 12.04], [-5.76, -1.11, 13.61], [-5.76, 3.32, 14.39], [-3.84, 4.43, 15.18], [-5.76, 3.32, 16.74], [-3.84, 4.43, 17.53], [-5.76, -1.11, 18.31], [-3.84, 4.45, 19.9], [-5.71, -1.11, 20.66], [-5.63, 3.38, 21.58], [-5.65, -1.03, 23.18], [-5.83, 3.33, 23.91], [-3.83, 4.43, 24.99], [-9.59, -3.32, 7.32], [-7.67, -2.22, 8.13], [-9.59, -1.11, 8.92], [-7.67, -2.22, 10.47], [-0.0, 2.21, 11.25], [-9.59, 3.32, 12.04], [-9.59, -1.11, 13.61], [0.0, 0.0, 14.39], [-7.67, -2.22, 15.18], [0.0, 0.0, 16.74], [-7.67, -2.22, 17.53], [-9.59, -1.11, 18.31], [-7.63, -2.25, 19.92], [-0.02, 2.2, 20.6], [-0.03, 6.59, 21.38], [-0.11, 2.18, 22.88], [-9.53, 3.27, 23.61], [-7.76, -2.21, 24.24], [-1.91, 3.33, 7.32], [-9.59, 1.11, 8.13], [-1.91, 5.54, 8.92], [-9.59, 1.11, 10.47], [-1.92, 5.54, 11.25], [-1.92, 3.32, 12.04], [-1.92, 5.54, 13.61], [-1.92, 3.32, 14.39], [-9.59, 1.11, 15.18], [-1.92, 3.32, 16.74], [0.0, 4.43, 17.53], [-1.92, 5.54, 18.31], [-0.04, 4.4, 19.92], [-1.96, 5.54, 20.66], [-2.04, 3.37, 21.58], [-2.02, 5.61, 23.17], [-1.84, 3.33, 23.91], [-9.51, 1.11, 24.24], [-3.83, 0.98, 42.92], [-3.83, 4.3, 43.08], [-3.83, 4.31, 39.9], [-3.83, 0.98, 39.85], [-3.84, 0.98, 36.72], [-3.84, 4.3, 36.72], [-3.84, 4.3, 33.56], [-3.84, 0.98, 33.56], [-3.84, 0.97, 30.38], [-3.84, 4.3, 30.46], [-3.83, 4.32, 27.28], [-3.84, 0.97, 27.25], [-0.63, 4.3, 42.92], [-0.63, 0.98, 43.08], [-0.63, 0.98, 39.9], [-0.63, 4.3, 39.85], [-0.64, 4.3, 36.72], [-0.64, 0.98, 36.72], [-0.64, 0.98, 33.56], [-0.64, 4.3, 33.56], [-0.64, 4.3, 30.37], [-0.64, 0.98, 30.43], [-0.68, 1.05, 27.2], [-0.67, 4.32, 27.27], [-7.03, -2.34, 42.92], [-7.03, 0.98, 43.08], [-7.03, 0.98, 39.9], [-7.03, -2.34, 39.85], [-7.03, -2.35, 36.72], [-7.03, 0.98, 36.72], [-7.03, 0.98, 33.56], [-7.03, -2.35, 33.56], [-7.03, -2.34, 30.37], [-7.03, 0.98, 30.43], [-6.99, 1.05, 27.2], [-7.01, -2.33, 27.27]], "relaxed_positions_A": [[-7.67, 0.0, 7.32], [-5.75, 1.11, 8.13], [-7.67, 2.22, 8.92], [-5.76, 1.11, 10.47], [-7.68, 2.21, 11.25], [-7.67, -0.0, 12.04], [-7.67, 2.22, 13.61], [-7.67, 0.0, 14.39], [-5.76, 1.11, 15.18], [-7.67, 0.0, 16.74], [-5.76, 1.11, 17.53], [-7.67, 2.22, 18.31], [-5.74, 1.13, 19.88], [-7.65, 2.2, 20.62], [-7.66, -0.07, 21.36], [-7.52, 2.14, 22.85], [-7.72, -0.06, 23.62], [-6.37, 1.18, 24.99], [-3.83, 0.0, 7.32], [-1.92, 1.11, 8.13], [-3.83, 2.22, 8.92], [-1.92, 1.11, 10.47], [-3.84, 2.21, 11.25], [-3.84, -0.0, 12.04], [-3.84, 2.22, 13.61], [-3.84, 0.0, 14.39], [-1.92, 1.11, 15.18], [-3.84, 0.0, 16.74], [-1.92, 1.11, 17.53], [-3.84, 2.22, 18.31], [-1.94, 1.13, 19.88], [-3.84, 2.22, 20.7], [-3.84, 0.05, 21.48], [-3.84, 2.13, 23.32], [-3.83, -0.02, 24.04], [-1.31, 1.18, 24.98], [-5.75, 3.33, 7.32], [-3.84, 4.43, 8.13], [-5.75, -1.11, 8.92], [-3.84, 4.43, 10.47], [-5.76, -1.11, 11.25], [-5.76, 3.32, 12.04], [-5.76, -1.11, 13.61], [-5.76, 3.32, 14.39], [-3.84, 4.43, 15.18], [-5.76, 3.32, 16.74], [-3.84, 4.43, 17.53], [-5.76, -1.11, 18.31], [-3.84, 4.44, 19.86], [-5.71, -1.11, 20.68], [-5.64, 3.38, 21.54], [-5.62, -1.01, 23.13], [-5.82, 3.31, 23.92], [-3.84, 4.41, 24.93], [-9.59, -3.32, 7.32], [-7.67, -2.22, 8.13], [-9.59, -1.11, 8.92], [-7.67, -2.22, 10.47], [-0.0, 2.21, 11.25], [-9.59, 3.32, 12.04], [-9.59, -1.11, 13.61], [0.0, 0.0, 14.39], [-7.67, -2.22, 15.18], [0.0, 0.0, 16.74], [-7.67, -2.22, 17.53], [-9.59, -1.11, 18.31], [-7.64, -2.25, 19.88], [-0.03, 2.2, 20.62], [-0.01, 6.58, 21.36], [-0.16, 2.14, 22.85], [-9.54, 3.26, 23.62], [-7.73, -2.23, 24.06], [-1.91, 3.33, 7.32], [-9.59, 1.11, 8.13], [-1.91, 5.54, 8.92], [-9.59, 1.11, 10.47], [-1.92, 5.54, 11.25], [-1.92, 3.32, 12.04], [-1.92, 5.54, 13.61], [-1.92, 3.32, 14.39], [-9.59, 1.11, 15.18], [-1.92, 3.32, 16.74], [0.0, 4.43, 17.53], [-1.92, 5.54, 18.31], [-0.03, 4.4, 19.88], [-1.96, 5.54, 20.68], [-2.03, 3.37, 21.54], [-2.05, 5.64, 23.12], [-1.86, 3.31, 23.92], [-9.54, 1.09, 24.07], [-3.83, 1.02, 42.85], [-3.83, 4.34, 43.01], [-3.83, 4.34, 39.83], [-3.83, 1.02, 39.78], [-3.84, 1.01, 36.65], [-3.84, 4.34, 36.65], [-3.84, 4.34, 33.5], [-3.84, 1.01, 33.5], [-3.84, 1.01, 30.35], [-3.84, 4.34, 30.37], [-3.84, 4.37, 27.25], [-3.84, 1.03, 27.18], [-0.64, 4.34, 42.85], [-0.64, 1.02, 43.01], [-0.63, 1.02, 39.83], [-0.64, 4.34, 39.78], [-0.64, 4.34, 36.65], [-0.64, 1.01, 36.65], [-0.64, 1.01, 33.5], [-0.64, 4.34, 33.5], [-0.64, 4.35, 30.33], [-0.64, 1.03, 30.34], [-0.7, 1.1, 27.19], [-0.66, 4.39, 27.15], [-7.03, -2.31, 42.85], [-7.03, 1.02, 43.01], [-7.03, 1.02, 39.83], [-7.03, -2.31, 39.78], [-7.04, -2.31, 36.65], [-7.04, 1.01, 36.65], [-7.04, 1.01, 33.5], [-7.04, -2.31, 33.5], [-7.04, -2.29, 30.33], [-7.04, 1.03, 30.34], [-6.98, 1.1, 27.19], [-7.02, -2.26, 27.15]], "largest_force_eV_per_A": 0.048}, "run_times": ["structure search with the learned potential PET-MAD and D3 (126 atoms): 179 s on 16 vCPUs (AMD EPYC).", "r²SCAN+rVV10 potentials and edges of a bulk crystal in our DFT code, 2 runs (2 to 3 atoms): 4 to 9 s each on 16 vCPUs (AMD EPYC, Intel Xeon).", "HSE06 band edges of a bulk crystal in our DFT code, 2 runs (2 to 3 atoms): 4 to 5 s each on 16 vCPUs (AMD EPYC, Intel Xeon).", "r²SCAN+rVV10 relaxation of a slab in our DFT code, 3 runs (36 to 126 atoms): 36 to 625 s each on 16 vCPUs (Intel Xeon).", "r²SCAN+rVV10 single point of a slab in our DFT code, 3 runs (36 to 126 atoms): 26 to 146 s each on 16 vCPUs (Intel Xeon)."]}